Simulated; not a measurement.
{"formula": "Zr2Rh3Au", "space_group": "P-3m1", "property": "plasma frequency and Fermi velocity", "method": {"name": "r²SCAN", "program": "The DFT code and BoltzTraP2 26.3.1", "known_error": "In our tests on 28 metals, its plasma frequencies missed the measured ones by 13% in the median and were mostly too high, most of all in the magnets Fe and FeSn, at 1.7 and 2.6 times the measured."}, "notes": ["BoltzTraP2 interpolated the bands from 1676 irreducible k-points. The sums over the Fermi surface are at 300 K, without spin–orbit coupling. The plasma frequency is Drude's, unscreened. All electrons are taken to have one mean free path λ, which isn't calculated. Correlations that make electrons heavier are left out."], "values": {"plasma_frequency_eV": 3.01, "rms_fermi_velocity_1e5_m_per_s": 4.12, "resistivity_times_mean_free_path_1e-16_ohm_m2": 24.8, "lowest_plasma_frequency_eV": 2.84, "highest_plasma_frequency_eV": 3.09, "resistivity_times_mean_free_path_along_best_axis_1e-16_ohm_m2": 24.7, "resistivity_times_mean_free_path_along_worst_axis_1e-16_ohm_m2": 24.8}, "structure": {"cell": {"a": 4.553, "c": 5.55}, "sites": [["Zr", "2d", "1/3", "2/3", 0.2044], ["Rh", "1a", 0, 0, 0], ["Rh", "2d", "1/3", "2/3", 0.7145], ["Au", "1b", 0, 0, 0.5]], "relaxed_in": "r²SCAN", "starting_structure": "a guess, made by putting other elements into another crystal's structure, and relaxing or resizing it with learned potentials"}, "ground_state": {"method": "r²SCAN", "program": "dft", "energy_above_hull_meV_per_atom": 0, "magnetic_order": "none"}, "notes_on_the_results": {"notes": ["The plasma frequency is 3.09 eV in the ab plane and 2.84 along c, with a root mean square of 3.01. On their own k-mesh, these sums have 0.34 states per eV and atom at the Fermi level.", "The resistivity times λ is 24.8 × 10⁻¹⁶ Ω m² in the ab plane and 24.7 along c, with a harmonic mean of 24.8."]}, "run_times": {"this_property": ["r²SCAN single point with band energies, 5 runs (6 atoms, 525 k-points): from 18 s (bands at 102 k-points) to 28 s (bands at 320 k-points) on 4 vCPUs (AMD EPYC), summing to 2.1 min.", "r²SCAN single point with band energies, 2 runs (6 atoms, 525 k-points): 10 s (bands at 606 k-points) and 22 s (bands at 1,676 k-points) on 16 vCPUs (AMD EPYC).", "BoltzTraP2, band interpolation and Boltzmann transport, 4 runs (6 atoms, 3 bands): from 4 s (102 irreducible k-points) to 20 s (1,676 irreducible k-points) on 4 vCPUs (AMD EPYC), summing to 36 s.", "Together these used 19 vCPU-minutes."]}}